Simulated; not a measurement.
{"series": "Pairs of Cd on a site of Ga with a defect on a site of Ga in wurtzite GaN, at the charge +1", "what_changes": "the partner", "about": "These values are gathered from the members' own records, and the series may have further members that aren't given here. A pair of members is compared in the methods that have both. The methods disagree on it if two put it in opposite orders, each by more than any stated margin, and it's otherwise too close to tell if one is within that margin. Signs are counted likewise. A percentage is null where the mean size is within the margin. Agreement between methods doesn't show that they're right.", "quantities": [{"quantity": "the relaxation volume with the Fermi level tied to the conduction band's edge, in Å³", "methods_and_checks": ["Plane-wave PAW DFT, from supercells' stresses, with each method on its own lattice. Against measurements, and as a share of their mean size, HSE06 missed the volumes of 12 dopants in Si, Ge, GaAs and diamond by 20% on average, the pressure shifts of 16 levels in Si, Ge, GaAs and InP by 19%, and the traceless dipoles of 6 defects in Si and diamond by 26%, with every clear sign right. Most of those levels' shifts are largely the band's own. No other host was checked, and so no oxide or nitride."], "members": [{"member": "Ca on a site of Ga", "HSE06": 26.4, "DD-r²SCAN": 26.2, "HSEsol": 25.0}, {"member": "Cd on a site of Ga", "HSE06": 23.6, "DD-r²SCAN": 23.5, "r²SCAN": 22.1}, {"member": "Fe on a site of Ga", "HSE06": 14.6, "DD-r²SCAN": 14.9, "r²SCAN": 13.3}, {"member": "Ge on a site of Ga", "HSE06": 13.7, "DD-r²SCAN": 13.7, "HSEsol": 12.9}, {"member": "Mn on a site of Ga", "HSE06": 12.8, "DD-r²SCAN": 12.8, "r²SCAN": 12.7}, {"member": "Si on a site of Ga", "HSE06": 9.4, "DD-r²SCAN": 9.5, "HSEsol": 8.9}, {"member": "Sn on a site of Ga", "HSE06": 21.5, "DD-r²SCAN": 21.5, "HSEsol": 20.6}], "agreement": {"margin": 0.7, "all methods": {"on_each_member's_sign": {"agree": 7, "disagree": 0}, "on_each_pair's_order": {"agree": 20, "disagree": 0, "too_close_to_tell": 1}}, "DD-r²SCAN against HSE06": {"on_each_member's_sign": {"agree": 7, "disagree": 0}, "on_each_pair's_order": {"agree": 21, "disagree": 0}, "mean_difference": 0.0143, "mean_absolute_difference_as_percent_of_the_mean_size": 0.6, "mean_absolute_difference_in_changes_between_members_as_percent_of_their_mean_size": 2.4}, "HSEsol against HSE06": {"on_each_member's_sign": {"agree": 4, "disagree": 0}, "on_each_pair's_order": {"agree": 6, "disagree": 0}, "mean_difference": -0.9, "mean_absolute_difference_as_percent_of_the_mean_size": 5.1, "mean_absolute_difference_in_changes_between_members_as_percent_of_their_mean_size": 4.8}, "r²SCAN against HSE06": {"on_each_member's_sign": {"agree": 3, "disagree": 0}, "on_each_pair's_order": {"agree": 2, "disagree": 0, "too_close_to_tell": 1}, "mean_difference": -0.967, "mean_absolute_difference_as_percent_of_the_mean_size": 5.7, "mean_absolute_difference_in_changes_between_members_as_percent_of_their_mean_size": 13.0}}}]}